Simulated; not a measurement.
{"material": "P-4m2 AlInP₂(100) [zincblende (110)] on P4mm BaTiO₃(110)", "family": "junctions of semiconductors and insulators", "design": {"substrate": "BaTiO3", "film": "AlInP2", "fit": 1}, "method": "One abrupt interface between two stoichiometric slabs in vacuum, at 0 K, with the film strained to the substrate. Indices are on the axes of each space group's standard setting. Each crystal was relaxed beforehand in r²SCAN+rVV10 in VASP. The learned potential PET-MAD ranked its faces and endings, and with D3 chose the arrangement, and but for magnetic metals and some other magnets set the film's thinning and inner displacements and each slab's far face, which DFT holds as they are. r²SCAN+rVV10 in our DFT code (PAW, 480 eV, dipole correction) relaxed up to 6 Å on each side of the interface, and the same atoms of each slab alone, for up to three pairs of endings. The values are those of the pair with the highest work of separation less the cost of its two cuts, which is the potential's less what the bare slabs gain in DFT. Band edges are those of the unstrained bulk crystals in HSE06, plus any spin–orbit shift from r²SCAN in VASP, lined up by the atoms' potentials in each slab's middle, and followed to the interface along any field there.", "check_against_measurements": {"summary": "The valence offsets were compared with published measurements on 103 pairs, whatever face was measured, and the conduction offsets on 40, many of them derived from measured gaps. They were 0.91 and 0.93 eV off (root mean square). Half of the valence offsets were within 0.38 eV, but 19 missed by over 1 eV, and the worst by 3.9 eV. Sorted afterwards, those with a face that is said to be made neutral by a partly filled plane, or with a warning of a field, did no better than predicting no change, and those with a gap of over 6 eV were about 1.2 eV off. The work and the dipole are unchecked. About a fifth of the library was added after this comparison: most of its magnets, ordered alloys and semimetals, every crystal of over 24 atoms, and those with Pr, Nd or a noble gas.", "properties": {"valence offset": {"bar": "missed, with a mean error in a change of 0.92 eV, against a bar of 0.35 and 1.76 for predicting no change", "least_change_taken_as_resolved": "0.95 eV"}, "conduction offset": {"bar": "missed, with a mean error in a change of 0.70 eV, against a bar of 0.35 and 1.42 for predicting no change", "least_change_taken_as_resolved": "0.95 eV"}}}, "warnings": ["Under this face, AlInP₂'s ordered cell has planes with unlike shares of In and Al, where a random alloy's are alike. So its bare levels and the values belong to this ordering and ending, and needn't be the alloy's.", "AlInP₂ is a small ordered cell, which stands for a crystal whose mixed atoms are usually disordered. Its gap and band edges may differ from a random one's by a few tenths of an eV.", "Nothing tests how far the two crystals would react in time, or whether this interface could be grown. Other faces, endings or oxygen contents can give very different values."], "caution": "Some of these results are doubtful; see the notes after them.", "substrate": {"formula": "BaTiO3", "space_group": "P4mm", "lattice_lengths_A": [3.976, 3.976, 4.038], "face": "(110)", "cells_in_the_ending": 1, "outer_planes_before_relaxing": "O, BaTiO at 1.4 Å, O₂ at 2.8 Å (the cut goes through a plane of O₂, and leaves it partly filled, with O)", "on_the_relaxed_bare_face": "each element's outermost atom lies at a depth of 0.0 Å for O, 1.0 Å for Ba and 1.2 Å for Ti", "hse06_gap_eV": 3.28, "r2scan_rvv10_gap_without_spin_orbit_coupling_eV": 2.21, "spin_orbit_coupling_included": true, "bare_ionisation_energy_eV": 6.91, "bare_electron_affinity_eV": 3.62}, "film": {"formula": "AlInP2", "space_group": "P-4m2", "lattice_lengths_A": [4.0, 4.0, 5.688], "face": "(100)", "cells_in_the_ending": 1, "outer_planes_before_relaxing": "AlP, InP at 2.0 Å", "on_the_relaxed_bare_face": "each element's outermost atom lies at a depth of 0.0 Å for P, 0.7 Å for Al and 2.1 Å for In", "note": "The lattice lengths are the unstrained crystal's, and the bare levels the strained film's.", "hse06_gap_eV": 2.19, "r2scan_rvv10_gap_without_spin_orbit_coupling_eV": 1.84, "spin_orbit_coupling_included": true, "bare_ionisation_energy_eV": 5.95, "bare_electron_affinity_eV": 3.76}, "fit": "1 cell of AlInP₂(100) on 1 of BaTiO₃(110), with [010] along [001], in 22.7 Å² and 55 atoms; the film is strained by +1.0% and −1.1% in the plane and +0.4% along its normal", "values": {"valence_offset_eV": 3.22, "conduction_offset_eV": 2.13, "work_of_separation_J_per_m2": 1.7, "shortest_distance_across_A": 1.82, "interface_dipole_eV": 2.26, "alignment": "staggered (type II), with the lower conduction edge in BaTiO₃ and the higher valence edge in AlInP₂"}, "standard_errors": {"valence_offset_eV": 0.2, "conduction_offset_eV": 0.2, "interface_dipole_eV": 0.2}, "definitions": {"valence_offset_eV": "The film's valence edge less the substrate's.", "conduction_offset_eV": "The film's conduction edge less the substrate's.", "work_of_separation_J_per_m2": "The energy to part the interface into two relaxed slabs, with the film still strained.", "shortest_distance_across_A": "The shortest distance between an atom of the substrate and one of the film.", "interface_dipole_eV": "How far joining raises the film's levels against the substrate's, from where a common vacuum level puts them.", "standard_errors": "Rough allowances for tied endings, a field in a slab, charge in r²SCAN's bands or a semimetal's gap on the k-mesh. They aren't statistical, and leave out the method's own error."}, "search": ["the learned potential PET-MAD, with D3's dispersion, relaxed 32 placings of 2 pairs of endings, and has a work of separation of 1.81 J/m² for this one", "BaTiO₃ ends, before relaxing and in one cell of its face, in O, BaTiO at 1.4 Å, O₂ at 2.8 Å (the cut goes through a plane of O₂, and leaves it partly filled, with O)", "AlInP₂ ends, before relaxing and in one cell of its face, in AlP, InP at 2.0 Å", "AlInP₂'s indices are on its ordered cell's axes, and its (100) is the (110) face of its parent zincblende"], "other_endings": ["in the same DFT with AlInP₂ ending in InP, AlP at 2.0 Å, which ranks 0.51 J/m² behind: valence offset +2.95 eV, conduction offset +1.85 eV, dipole +1.82 eV and work of separation 1.18 J/m², with a bare ionisation energy of 5.77 eV for AlInP₂ and In–O nearest across (its joined cell's furthest atom, of Ba, moved 0.30 Å; less sure, for charge in r²SCAN's own bands)"], "bonding": "shortest distance across 1.82 Å (Al–O, the film's atom first); contacts within 1.17 times their covalent radii and 0.7 Å of both atoms' shortest: Al–O 4.4 per nm² at 1.82 Å, P–Ba 4.4 per nm² at 3.16 Å", "structure": {"cell_A": [[4.038, 0.0, 0.0], [0.0, 5.623, 0.0], [0.0, 0.0, 53.76]], "symbols": "O Ba Ti O O O Ba Ti O O O Ba Ti O O O Ba Ti O O O Ba Ti O O O Ba Ti O O O Ba Ti O O In P Al P In P Al P In P Al P In P Al P In P Al P", "substrate_atoms": 35, "positions_from_the_learned_potential_A": [[1.97, 1.4, 7.31], [4.04, 5.62, 8.33], [2.06, 2.59, 8.57], [3.96, 2.93, 8.49], [1.96, 4.35, 9.81], [1.98, 1.46, 9.98], [0.02, 2.79, 11.33], [2.1, 5.54, 11.28], [3.95, 5.61, 11.28], [1.97, 1.41, 12.71], [1.97, 4.22, 12.71], [0.01, 0.0, 14.12], [2.09, 2.81, 14.12], [3.95, 2.81, 14.12], [1.97, 4.22, 15.52], [1.97, 1.41, 15.52], [0.01, 2.81, 16.93], [2.09, 0.0, 16.93], [3.95, 0.0, 16.93], [1.97, 1.41, 18.33], [1.97, 4.22, 18.33], [0.01, 0.0, 19.74], [2.09, 2.81, 19.74], [3.95, 2.81, 19.74], [1.98, 4.23, 21.21], [1.97, 1.43, 21.17], [0.02, 2.83, 22.5], [2.1, 5.6, 22.56], [3.93, 0.03, 22.59], [1.96, 1.48, 23.95], [1.93, 4.4, 24.11], [0.0, 0.14, 25.62], [2.11, 2.78, 25.19], [3.93, 2.92, 25.2], [1.91, 1.77, 26.75], [3.88, 0.18, 45.88], [1.86, 1.49, 46.45], [1.86, 2.6, 44.36], [3.88, 3.87, 44.31], [3.88, 5.4, 42.26], [1.86, 1.32, 42.31], [1.86, 2.57, 40.29], [3.88, 3.84, 40.29], [3.87, 5.38, 38.28], [1.86, 1.29, 38.28], [1.86, 2.57, 36.28], [3.88, 3.84, 36.28], [3.87, 5.38, 34.27], [1.86, 1.29, 34.27], [1.86, 2.58, 32.25], [3.88, 3.85, 32.27], [3.88, 5.38, 30.22], [1.86, 1.28, 30.29], [1.87, 2.64, 28.34], [3.89, 3.91, 28.22]], "relaxed_positions_A": [[1.97, 1.4, 7.31], [4.04, 5.62, 8.33], [2.06, 2.59, 8.57], [3.96, 2.93, 8.49], [1.96, 4.35, 9.81], [1.98, 1.46, 9.98], [0.02, 2.79, 11.33], [2.1, 5.54, 11.28], [3.95, 5.61, 11.28], [1.97, 1.41, 12.71], [1.97, 4.22, 12.71], [0.01, 0.0, 14.12], [2.09, 2.81, 14.12], [3.95, 2.81, 14.12], [1.97, 4.22, 15.52], [1.97, 1.41, 15.52], [0.01, 2.81, 16.93], [2.09, 0.0, 16.93], [3.95, 0.0, 16.93], [1.97, 1.41, 18.33], [1.97, 4.22, 18.33], [0.01, 0.0, 19.74], [2.09, 2.81, 19.74], [3.95, 2.81, 19.74], [1.98, 4.23, 21.19], [1.97, 1.43, 21.15], [0.02, 2.83, 22.51], [2.11, 5.61, 22.57], [3.94, 0.03, 22.57], [1.97, 1.48, 23.93], [1.94, 4.41, 24.09], [0.01, 0.13, 25.62], [2.12, 2.78, 25.19], [3.93, 2.91, 25.17], [1.91, 1.73, 26.73], [3.86, 0.19, 45.88], [1.84, 1.5, 46.45], [1.85, 2.6, 44.35], [3.87, 3.87, 44.3], [3.86, 5.41, 42.26], [1.85, 1.33, 42.3], [1.84, 2.58, 40.28], [3.86, 3.85, 40.28], [3.86, 5.39, 38.28], [1.84, 1.3, 38.28], [1.84, 2.58, 36.27], [3.86, 3.85, 36.27], [3.86, 5.39, 34.26], [1.84, 1.3, 34.26], [1.84, 2.58, 32.25], [3.86, 3.86, 32.25], [3.85, 5.37, 30.21], [1.84, 1.27, 30.27], [1.84, 2.62, 28.31], [3.85, 3.9, 28.17]], "largest_force_eV_per_A": 0.039}, "notes_on_the_results": {"warnings": ["The slab of BaTiO₃ carries a field, by which its levels are put 0.16 eV lower at the interface than in its middle. The values are less sure for that.", "BaTiO₃'s bare levels, and so the dipole, are those of its partly filled plane, and may be far from a real surface's. So may the line-up, where the crystals hardly bond.", "In r²SCAN's narrower gaps the two crystals' bands overlap, so charge that passes between them may make the offsets too small."]}, "run_times": ["structure search with the learned potential PET-MAD and D3 (55 atoms): 131 s on 16 vCPUs (AMD EPYC).", "r²SCAN+rVV10 potentials and edges of a bulk crystal in our DFT code, 2 runs (4 to 5 atoms): 5 to 7 s each on 16 vCPUs (AMD EPYC, Intel Xeon).", "HSE06 band edges of a bulk crystal in our DFT code, 2 runs (4 to 5 atoms): 7 to 14 s each on 16 vCPUs (AMD EPYC, Intel Xeon).", "r²SCAN+rVV10 relaxation of a slab in our DFT code, 5 runs (20 to 55 atoms): 22 to 170 s each on 16 vCPUs (AMD EPYC, Intel Xeon).", "r²SCAN+rVV10 single point of a slab in our DFT code, 5 runs (20 to 55 atoms): 12 to 71 s each on 16 vCPUs (AMD EPYC, Intel Xeon)."]}